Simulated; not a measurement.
{"formula": "La3Al5", "space_group": "Cmcm", "property": "Bader charges", "method": {"name": "r²SCAN, with Bader's analysis of the density", "program": "our DFT code", "known_error": "In our tests on over 100 crystals, our DFT code's and VASP's mean charges of an element differed by 0.01 e in the median, and by about 0.3 e at most, in perchlorates, where our DFT code's match a calculation with all the electrons."}, "notes": ["Sites are numbered by element in the order of the structure's list, and are given only where an element's atoms differ by 0.05 e or more.", "A Bader charge is not an oxidation state: in a salt it's usually smaller, and in an alloy it also counts how the atoms share the space.", "Our own script averages the atoms' charges, and gives any maximum of the density on a bond between two like atoms of a non-metal or metalloid to those atoms.", "Electrons between the atoms, as in an electride, count as an atom's unless the density has a maximum there."], "values": {"mean_charges_e": {"La": 1.25, "Al": -0.75}, "charges_of_unlike_sites_e": {"Al1": -0.64, "Al2": -0.74, "Al3": -0.82}, "mean_basin_volumes_Å3": {"La": 25.6, "Al": 26.6}}, "structure": {"cell": {"a": 10.304, "b": 8.303, "c": 9.808}, "sites": [["La", "4c", 0, 0.1398, 0.25], ["La", "8e", 0.2902, 0, 0], ["Al", "4c", 0, 0.5317, 0.25], ["Al", "8f", 0, 0.2092, 0.5813], ["Al", "8g", 0.2012, 0.7656, 0.25]], "relaxed_in": "r²SCAN", "starting_structure": "a guess, made by putting other elements into another crystal's structure, and relaxing or resizing it with learned potentials"}, "ground_state": {"method": "r²SCAN", "program": "our DFT code", "energy_above_hull_meV_per_atom": 71, "magnetic_order": "none"}, "run_times": {"this_property": ["Our DFT code, r²SCAN single point with Bader charges (16 atoms, 240 k-points): 12 s on 16 vCPUs (AMD EPYC)."]}}